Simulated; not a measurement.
{"property": "how strain changes a point defect's energies", "host": "zinc-blende InP", "formula": "InP", "defect": "Os on a site of In", "symbol": "Os_In", "method": "Plane-wave PAW DFT, in a supercell of 256 sites with one k-point away from Γ, Gaussian smearing of 0.01 eV and no symmetry, at 0 K and without vibrations, dispersion or spin–orbit coupling. Each charge starts from its own lowest site, structure and spin, which a search of many sites, rebonded shapes and random moves had found in r²SCAN and HSE06, without strain. HSE06 relaxed the atoms to 0.005 eV/Å without strain, and to 0.01 at each strain of the series. DD-r²SCAN and r²SCAN each moved the atoms again, without strain. Each method has its own lattice and elastic constants, and its cutoff's middle is 390 eV in HSE06, 570 eV in DD-r²SCAN and 570 eV in r²SCAN. DD-r²SCAN is a dielectric-dependent global hybrid on r²SCAN, whose 10.3% of exact exchange is the inverse of r²SCAN's optical permittivity. Each relaxed cell was searched for lower electronic states, with an open shell's net spin held. A strained one starts from the unstrained structure and magnetic order, so another form may come lower under strain. Dipoles come from the stress less the perfect supercell's, averaged over the defect's own symmetry. Charged formation energies have Kumagai and Oba's correction, with r²SCAN's static permittivity and its slope in the strain. Their dipoles take the band edge's own slope, in place of the program's estimated offset.", "known_error": "Against measurements, and as a share of their mean size, HSE06 missed the volumes of 12 dopants in Si, Ge, GaAs and diamond by 20% on average, the pressure shifts of 16 levels in Si, Ge, GaAs and InP by 19%, and the traceless dipoles of 6 defects in Si and diamond by 26%, with every clear sign right. Most of those levels' shifts are largely the band's own. No other host was checked, and so no oxide or nitride.", "definitions": "Strain and stress are positive in tension. The conventional cell's a lies along x and its b in the plane of x and y, and tensors are listed as xx, yy, zz, yz, xz and xy. The elastic dipole is minus the formation energy's slope in the strain, with the atoms' chemical potentials fixed. The relaxation volume is that energy's slope in the pressure, where 1 Å³ is 6.24 meV/GPa. It's the crystal's change of volume at a fixed number of sites. An atom's listed neighbours are only its nearest, and may leave out bonds that are over about a tenth longer. A charged defect's values depend on where its electrons go, and have the Fermi level tied to the valence band's top unless they name the conduction band. Where a strain splits either edge, dipoles and slopes take its mean, while the series takes the highest valence state and the lowest conduction one. Under biaxial strain the crystal is a film on the named plane with a free face, and under uniaxial stress a bar along the named direction with free sides, both by linear elasticity. Slopes are for the printed orientation under each equivalent plane or direction. The series takes at each sign the one that lowers the energy most, as if the defect could turn. Each charge is oriented and turned by itself, so the difference of two charges' printed slopes needn't be a level's.", "notes": [], "host_crystal": {"space_group": "F-43m", "a_b_c_Å": {"HSE06": [5.902, 5.902, 5.902], "DD-r²SCAN": [5.892, 5.892, 5.892], "r²SCAN": [5.907, 5.907, 5.907]}, "volume_per_atom_Å3": {"HSE06": 25.7, "DD-r²SCAN": 25.57, "r²SCAN": 25.76}, "bulk_modulus_GPa": {"HSE06": 69, "DD-r²SCAN": 71, "r²SCAN": 68}, "elastic_constants_in_HSE06_GPa": {"C11": 100, "C12": 54, "C44": 47}, "band_gap_eV": {"HSE06": 1.36, "DD-r²SCAN": 1.53, "r²SCAN": 1.03}, "gap_under_pressure_meV_per_GPa": {"HSE06": 88.5, "DD-r²SCAN": 87.6, "r²SCAN": 85.4}, "dipole_to_add_per_unit_charge_for_the_conduction_band_in_HSE06_eV": [6.1, 6.1, 6.1, 0.0, 0.0, 0.0]}, "states": [{"charge": 1, "net_spin_μB": 0, "structure_in_HSE06": {"point_group_within_0.04_Å": "-43m", "in_words": "One Os has 4 P at 2.28 Å, and lies on a site of In, which in the perfect crystal has 4 neighbours at a mean 2.56 Å.", "nearest_atoms_Å": ["Os 0.00 0.00 0.00", "P -1.32 -1.32 -1.32", "P 1.32 1.32 -1.32", "P 1.32 -1.32 1.32", "P -1.32 1.32 1.32"]}, "Bader_charges_and_volumes_in_HSE06": "Os +0.15 e and 22.8 Å³; the perfect host's In +0.99 e and 21.4 Å³; the perfect host's P -0.99 e and 30.0 Å³", "elastic_dipole_eV": {"HSE06": [-6.5, -6.5, -6.5, 0.0, 0.0, 0.0], "DD-r²SCAN": [-6.5, -6.5, -6.5, 0.0, 0.0, 0.0], "r²SCAN": [-6.3, -6.3, -6.3, 0.0, 0.0, 0.0]}, "relaxation_volume_Å3": {"HSE06": -14.9, "DD-r²SCAN": -14.7, "r²SCAN": -14.7}, "relaxation_volume_with_the_Fermi_level_at_the_conduction_band_Å3": {"HSE06": -0.8, "DD-r²SCAN": -0.6, "r²SCAN": -1.0}, "slopes_of_the_formation_energy": {"meV_per_%_of_biaxial_strain": {"(0 0 1), (0 1 0), (1 0 0)": {"HSE06": 60, "DD-r²SCAN": 59, "r²SCAN": 57}}, "meV_per_%_of_strain_under_uniaxial_stress": {"[1 1 0], [1 -1 0], [1 0 -1], [0 1 1], [0 1 -1], [1 0 1]": {"HSE06": 30, "DD-r²SCAN": 29, "r²SCAN": 28}}}}, {"charge": 0, "net_spin_μB": 1, "structure_in_HSE06": {"point_group_within_0.04_Å": "mm2", "in_words": "One Os has 4 P at 2.29 to 2.31 Å, and lies on a site of In, which in the perfect crystal has 4 neighbours at a mean 2.56 Å. The host's other largest moves are P by 0.32 Å and P by 0.32 Å. The largest moments, in μB, are 0.47 on Os.", "nearest_atoms_Å": ["Os 0.00 0.00 0.00", "P -1.29 -1.38 -1.29", "P 1.29 -1.38 1.29", "P 1.40 1.20 -1.40", "P -1.40 1.20 1.40"]}, "Bader_charges_and_volumes_in_HSE06": "Os +0.14 e and 23.2 Å³", "elastic_dipole_eV": {"HSE06": [0.0, 0.0], "DD-r²SCAN": [0.0, 0.0], "r²SCAN": [0.0, 0.0]}, "relaxation_volume_Å3": {"HSE06": -16.6, "DD-r²SCAN": -16.3, "r²SCAN": -16.2}, "slopes_of_the_formation_energy": {"meV_per_%_of_biaxial_strain": {"(0 0 1), (1 0 0)": {"HSE06": 83, "DD-r²SCAN": 82, "r²SCAN": 78}, "(0 1 0)": {"HSE06": 34, "DD-r²SCAN": 32, "r²SCAN": 31}}, "meV_per_%_of_strain_under_uniaxial_stress": {"[1 1 0], [1 -1 0], [0 1 1], [0 1 -1]": {"HSE06": 41, "DD-r²SCAN": 41, "r²SCAN": 39}, "[1 0 -1]": {"HSE06": -11, "DD-r²SCAN": -11, "r²SCAN": -10}, "[1 0 1]": {"HSE06": 44, "DD-r²SCAN": 43, "r²SCAN": 42}}}}], "levels": [{"transition": "(+1/0)", "above_the_valence_band_eV": {"HSE06": 1.04, "DD-r²SCAN": 1.07, "r²SCAN": 0.87}, "growth_of_its_distance_from_the_valence_band_meV_per_GPa": {"HSE06": -10, "DD-r²SCAN": -10, "r²SCAN": -9}, "growth_of_its_distance_from_the_conduction_band_meV_per_GPa": {"HSE06": 99, "DD-r²SCAN": 98, "r²SCAN": 94}}], "agreement_of_the_methods": "Each of the defect's volumes and slopes has 3 methods. Of the 12 that aren't close to zero, they agree on every sign, and their range is a median 6% of the largest size. They agree on the order of the charges' volumes. With r²SCAN in a supercell of 512 sites with its own shape and k-point, the relaxation volume of the charge +1 is -14.7 Å³ against -14.7, which differs by 0% of the host's volume per atom. Its dipole's components change by up to 0.0 eV and its principal values by 0.0, of at most 6.3. With r²SCAN in a supercell of 512 sites with its own shape and k-point, the relaxation volume of the charge 0 is -15.7 Å³ against -16.2, which differs by 2% of the host's volume per atom. Its dipole's components change by up to 1.7 eV and its principal values by 0.4, of at most 8.7.", "series_in_HSE06": {"hydrostatic_pressure": {"volume_change_%": [-1.5, 0.0, 1.5], "pressure_GPa": [1.08, 0.0, -1.0], "band_gap_eV": [1.456, 1.364, 1.272], "charge_+1": {"change_in_formation_energy_meV": [-98, 0, 95], "the_same_at_the_conduction_band_meV": [-7, 0, 3], "mean_distance_from_Os_to_its_4_nearest_P_Å": [2.277, 2.284, 2.29]}, "charge_0": {"change_in_formation_energy_meV": [-110, 0, 106], "mean_distance_from_Os_to_its_4_nearest_P_Å": [2.293, 2.3, 2.306]}, "(+1/0)_above_the_valence_band_eV": [1.033, 1.044, 1.055]}, "biaxial_strain_on_(0 0 1)_unless_another_is_named": {"strain_%": [-2.0, -1.0, 0.0, 1.0, 2.0], "stress_GPa": [-2.05, -0.99, 0.0, 0.94, 1.82], "volume_change_per_unit_strain": 0.93, "band_gap_eV": [1.398, 1.384, 1.364, 1.24, 1.119], "rise_of_the_valence_top_beyond_its_mean_slope_meV": [75, 36, 0, 66, 127], "what_spin–orbit_coupling_would_add_to_that_rise_meV": [-3, -2, 0, -21, -28], "charge_+1": {"change_in_formation_energy_meV": [-49, -25, 0, 125, 244], "the_same_at_the_conduction_band_meV": [-15, -5, 0, 1, -2], "mean_distance_from_Os_to_its_4_nearest_P_Å": [2.276, 2.28, 2.284, 2.288, 2.292]}, "charge_0": {"plane": ["(0 0 1)", "(0 0 1)", null, "(0 1 0)", "(0 1 0)"], "change_in_formation_energy_meV": [-218, -96, 0, 34, 68], "mean_distance_from_Os_to_its_4_nearest_P_Å": [2.291, 2.295, 2.3, 2.304, 2.309]}, "(+1/0)_above_the_valence_band_eV": [0.875, 0.973, 1.044, 0.953, 0.869]}, "uniaxial_stress_along_[1 1 0]_unless_another_is_named": {"strain_%": [-1.0, 0.0, 1.0], "stress_GPa": [-0.97, 0.0, 0.94], "volume_change_per_unit_strain": 0.46, "band_gap_eV": [1.339, 1.364, 1.302], "rise_of_the_valence_top_beyond_its_mean_slope_meV": [51, 0, 32], "what_spin–orbit_coupling_would_add_to_that_rise_meV": [-18, 0, -8], "charge_+1": {"change_in_formation_energy_meV": [21, 0, 61], "the_same_at_the_conduction_band_meV": [-4, 0, -1], "mean_distance_from_Os_to_its_4_nearest_P_Å": [2.282, 2.284, 2.286]}, "charge_0": {"direction": ["[1 0 1]", null, "[1 0 -1]"], "change_in_formation_energy_meV": [-44, 0, -10], "mean_distance_from_Os_to_its_4_nearest_P_Å": [2.298, 2.3, 2.302]}, "(+1/0)_above_the_valence_band_eV": [0.979, 1.044, 0.973]}}, "run_times": ["HSE06 relaxation and search for lower states of the perfect supercell, in the DFT code (256 atoms): 72 s on one H200.", "HSE06 relaxation and search for lower states, in the DFT code, 2 runs (256 atoms): 87 to 145 s each on one H100.", "HSE06 relaxations and searches for lower states under strain of the perfect supercell, in the DFT code, 5 runs (256 atoms): 112 to 225 s each on one H200.", "HSE06 relaxations and searches for lower states under strain, in the DFT code, 2 runs (256 atoms): 596 to 733 s each on one H100.", "HSE06 relaxations and searches for lower states under strain of the perfect supercell, in the DFT code (256 atoms): 220 s on one H100.", "DD-r²SCAN relaxation and search for lower states of the perfect supercell, in the DFT code (256 atoms): 119 s on one H200.", "DD-r²SCAN relaxation and search for lower states, in the DFT code, 2 runs (256 atoms): 155 to 178 s each on one H100.", "r²SCAN relaxation and search for lower states of the perfect supercell, in the DFT code, 2 runs (256 to 512 atoms): 238 to 1,179 s each on 32 vCPUs (AMD EPYC).", "r²SCAN relaxation and search for lower states, in the DFT code, 4 runs (256 to 512 atoms): 604 to 5,195 s each on 32 vCPUs (AMD EPYC, AMD EPYC 9755).", "r²SCAN relaxation and search for lower states of the perfect supercell, in the DFT code, in which at least one calculation stopped for want of memory (512 atoms): 813 s on 32 vCPUs (Intel Xeon 6975P-C).", "r²SCAN relaxation and search for lower states, in the DFT code, in which at least one calculation stopped for want of memory, 2 runs: 200 to 801 s each on 32 vCPUs (AMD EPYC 9755)."]}